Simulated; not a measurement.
{"property": "cleavage", "host": "CrSi2", "host_structure": "C40", "plane": "(0 0 0 1)", "series": ["The cleavage of C40 CrSi2", "The cleavage of C40 crystals on (0 0 0 1)"], "definition": "The work of separation is the energy to part the crystal at a cut, per unit area, and so is the sum of the two new faces' energies. The rigid one moves the two sides apart with no atom relaxed, and the traction is its slope with the opening. The cut is the one with the lowest relaxed work that was found in the plane's own cell, and the lowest work also counts any wider cell that was searched. Griffith's toughness is the stress intensity at which a sharp mode-I crack on this plane releases the lowest work, by anisotropic elasticity in plane strain. It is given as a range over the directions of the crack's front. It leaves out lattice trapping and plastic flow, so a ductile metal's real toughness is far higher. The z axis is the plane's normal, so a slab's upper face is (0 0 0 1).", "method": "r²SCAN in VASP 6.6.1 (a patched build), on 27 atoms that are 18.9 Å thick, in a cell of 4.37 × 4.37 Å at 60°, with about 12.5 Å of vacuum once they're apart. The learned potential PET-MAD ranked 3 cuts of the plane's own cell, and searched the lowest for other forms, in 36 relaxations from shakes and bursts of heat. It searched 2 doubled cells likewise, for reconstructions and stepped cuts, in 724 more. r²SCAN then relaxed the starts that are listed, and every value and structure here is DFT's. No atom was added or removed, and a reconstruction of a longer period would be missed. Proposed forms in which a layer peels off were left out, since in a metastable crystal they begin another phase. So were clean faces on which the search's heat or hard shakes had put an atom on another element's site, or sunk one metal below another, which takes diffusion. The slab's middle, with 9 of its atoms, was held as in the crystal. The rest was relaxed on 27 k-points, and the energy is on 75 k-points, with Gaussian smearing of 0.1 eV and, where its faces differ, a dipole correction. A relaxation had that only if the slab has a gap and its two vacuum levels differ by over 1 eV. The closed cell has the same points in the plane, and its cut was opened by lengthening its third vector, with fewer points along that as it opens. All values are from plane waves to 600 eV and the PAW datasets Cr_sv_GW and Si. Stresses were corrected for the basis's Pulay stress. Moments, parallel on each face, were tried on the atoms that lose bonds, in the rigid cut and in any low slab with a gap under 0.6 eV. A magnetic state is given if it's over 4 meV lower, so where moments are just setting in, a traction can be too high by a few per cent of the peak. PBEsol and r²SCAN+rVV10 repeated the key energies, and the traction at r²SCAN's peak, as single points on its structures, strained to their own lattices, but for r²SCAN+rVV10, which is on r²SCAN's. HSE06 repeated the relaxed work on the unstrained structures and 12 k-points, with r²SCAN's change to the finer mesh added. The other functionals had the starting moments of r²SCAN's magnetic states, and tried no others. Bader's charges are from critic2. Neighbours are listed out to 2.99 Å, or to 1.22 times the nearest one's distance if that is more, and gaps are those on the k-mesh. There is no spin–orbit coupling, zero-point motion or temperature.", "known_errors": "On the cases calculated so far, the main method missed its check against published measurements, most of them taken from abstracts or at second hand: Griffith's toughness was off by 31% (0.18 MPa√m) at the median of 37 measured planes of brittle crystals, and too low in 25, and the order was right in 92% of the pairs whose measurements differ by over 30%. The plane of lowest toughness was one that is seen to cleave most readily in 36 of 47 crystals. In a sample of planes, a finer k-mesh or a thicker slab moved the work by under 1%, but by 3% where a face reconstructs deeply. Single points in a second code, our DFT code, on the same structures gave most works within 2%, and all within about 4%. With dispersion a slab still attracts its images: twice the vacuum raised such functionals' works by up to 0.013 J/m², which is 3% of a layered crystal's. A harder search of the wider cells was then added wherever a wider form competes, except in metallic elements, but such a plane may have a still lower one. The traction is that of the cut of the lowest rigid work, and on the learned potential another cut's peak is over 10% lower in 4% of planes.", "rigid_work_of_separation_J_per_m2": {"r2SCAN": 3.79, "PBEsol": 4.64, "r2SCAN+rVV10": 4.36}, "relaxed_work_of_separation_J_per_m2": {"r2SCAN": 3.59, "PBEsol": 4.34, "r2SCAN+rVV10": 4.15, "HSE06": 3.21}, "agreement_on_the_lowest_work": "The methods span 1.13 J/m², or 30% of their mean size.", "peak_traction_GPa": {"r2SCAN": 37.4, "PBEsol": 37.5, "r2SCAN+rVV10": 38.6}, "agreement_on_the_traction": "The methods span 1.2 GPa, or 3% of their mean size.", "opening_at_the_peak_r2SCAN_ang": 0.45, "Griffith_toughness_r2SCAN_MPa_sqrt_m": [1.23, 1.23], "stiffness_along_the_normal_r2SCAN_GPa": 454, "cut": {"bonds_broken_in_the_cell": "4 Cr–Si of 2.45 Å, 2 Si–Si of 2.45 Å", "outermost_atoms": "1 Cr + 2 Si on both faces", "gap_between_its_atomic_planes_ang": 2.1, "bonds_broken_per_nm2": 36.4, "rigid_work_per_broken_bond_r2SCAN_eV": 0.65}, "perfect_crystal_r2SCAN": {"space_group": "P6_222 (180)", "conventional_cell_to_which_the_indices_refer": {"a_ang": 4.366, "c_ang": 6.313, "gamma": 120.0}, "gap_eV": 0.57, "atoms": [{"element": "Cr", "neighbours_ang": "4 Si at 2.454, 6 Si at 2.520", "bader_charge_e": 0.37}, {"element": "Si", "neighbours_ang": "2 Si at 2.451, 2 Cr at 2.454, 1 Si at 2.512, 3 Cr at 2.520, 2 Si at 2.525", "bader_charge_e": -0.19}]}, "starts_on_the_coarser_mesh_r2SCAN": [{"start": "the rigid cut", "work_J_per_m2": 3.96}, {"start": "a trial of moments", "work_J_per_m2": 3.59, "ended": "as the one given"}, {"start": "a shake of the best", "work_J_per_m2": 3.59}, {"start": "the potential's lowest", "cells": 2, "work_J_per_m2": 3.98}, {"start": "a trial of moments", "cells": 2, "work_J_per_m2": 3.59}], "relaxed_slab_r2SCAN": {"slab_gap_eV": 0.0, "work_function_eV": 4.26, "moment_muB_per_cell": 4.0, "outermost_atoms_of_either_face": [{"element": "Si", "depth_ang": 0.0, "moved_outwards_ang": 0.07, "moved_sideways_ang": 0.05, "neighbours_ang": "1 Si at 2.423, 2 Cr at 2.492, 1 Cr at 2.510, 1 Si at 2.527, 1 Si at 2.553, 1 Cr at 2.573, 1 Si at 2.588", "bader_charge_e": -0.2, "moment_muB": -0.06}, {"element": "Cr", "depth_ang": 0.15, "moved_outwards_ang": -0.07, "moved_sideways_ang": 0.0, "neighbours_ang": "2 Si at 2.401, 2 Si at 2.492, 2 Si at 2.510, 2 Si at 2.573, 2 Cr at 2.982", "bader_charge_e": 0.46, "moment_muB": 1.83}, {"element": "Cr", "depth_ang": 2.18, "moved_outwards_ang": 0.0, "moved_sideways_ang": 0.0, "neighbours_ang": "2 Si at 2.453, 4 Si at 2.495, 4 Si at 2.532, 2 Cr at 2.982", "bader_charge_e": 0.38, "moment_muB": 0.02}, {"element": "Si", "depth_ang": 2.18, "moved_outwards_ang": 0.0, "moved_sideways_ang": 0.02, "neighbours_ang": "1 Cr at 2.401, 1 Cr at 2.449, 1 Si at 2.454, 2 Si at 2.498, 1 Cr at 2.497, 1 Si at 2.527, 2 Cr at 2.532, 1 Si at 2.567", "bader_charge_e": -0.2, "moment_muB": -0.03}], "structure": {"cell_ang": [[4.366, 0.0, 0.0], [2.183, 3.781, 0.0], [0.0, 0.0, 29.3]], "atoms_ang": ["Cr -1.091 -1.890 6.324", "Si -3.264 -0.679 6.178", "Si -1.101 0.679 6.178", "Cr -1.091 1.890 8.355", "Si -1.092 -0.607 8.354", "Si -3.273 0.607 8.354", "Cr -2.183 0.000 10.461", "Si -2.178 -2.524 10.456", "Si -2.188 2.524 10.456", "Cr -1.091 -1.890 12.563", "Si -3.278 -0.628 12.563", "Si -1.088 0.628 12.563", "Cr -1.091 1.890 14.668", "Si -1.088 -0.628 14.668", "Si -3.278 0.628 14.668", "Cr -2.183 0.000 16.772", "Si -2.183 -2.525 16.772", "Si -2.183 2.525 16.772", "Cr -1.091 -1.890 18.874", "Si -3.275 -0.624 18.879", "Si -1.090 0.624 18.879", "Cr -1.091 1.890 20.980", "Si -1.072 -0.642 20.981", "Si -3.294 0.642 20.981", "Cr -2.183 0.000 23.011", "Si -2.220 -2.487 23.157", "Si -2.146 2.487 23.157"]}}, "run_times": ["r²SCAN relaxation of the crystal, in VASP (9 atoms): 373 s on 32 vCPUs (AMD EPYC).", "a search of cuts and their faces on the learned potential PET-MAD (27 atoms): 152 s on 16 vCPUs (Intel Xeon).", "r²SCAN relaxation of a slab, in VASP, 2 runs (27 atoms): 1,291 to 2,348 s each on 16 vCPUs (AMD EPYC).", "r²SCAN relaxation of a slab, from a shake, in VASP (27 atoms): 2,345 s on 16 vCPUs (Intel Xeon).", "r²SCAN single point of the closed cell, in VASP, 2 runs (27 atoms): 64 to 381 s each on 16 vCPUs (AMD EPYC).", "r²SCAN single point of a slab, in VASP, 3 runs (27 atoms): 557 to 2,158 s each on 16 vCPUs (AMD EPYC, Intel Xeon).", "r²SCAN single point of a partly opened cut, in VASP, 10 runs (27 atoms): 741 to 12,121 s each on 16 vCPUs (AMD EPYC, Intel Xeon).", "PBEsol relaxation of the crystal, in VASP (9 atoms): 60 s on 32 vCPUs (AMD EPYC).", "PBEsol single point of the closed cell, in VASP (27 atoms): 323 s on 16 vCPUs (AMD EPYC).", "PBEsol single point of a slab, in VASP, 2 runs (27 atoms): 869 to 1,310 s each on 16 vCPUs (AMD EPYC).", "PBEsol single point of a partly opened cut, in VASP (27 atoms): 348 s on 16 vCPUs (AMD EPYC).", "r²SCAN+rVV10 single point of the closed cell, in VASP (27 atoms): 368 s on 16 vCPUs (AMD EPYC).", "r²SCAN+rVV10 single point of a slab, in VASP, 2 runs (27 atoms): 1,225 to 1,300 s each on 16 vCPUs (AMD EPYC).", "r²SCAN+rVV10 single point of a partly opened cut, in VASP (27 atoms): 792 s on 16 vCPUs (AMD EPYC).", "HSE06 single point of the closed cell, in VASP (27 atoms): 2,481 s on 32 vCPUs (AMD EPYC).", "HSE06 single point of a slab, in VASP (27 atoms): 28,673 s on 32 vCPUs (AMD EPYC).", "a search of faces in a wider cell on the learned potential PET-MAD, 2 runs (54 atoms): 2,030 to 2,092 s each on 16 vCPUs (AMD EPYC).", "r²SCAN relaxation of a slab, in VASP, 3 runs (54 atoms): 2,202 to 5,035 s each on 32 vCPUs (AMD EPYC).", "r²SCAN relaxation of a slab, from a shake, in VASP (54 atoms): 6,154 s on 32 vCPUs (Intel Xeon).", "r²SCAN trial of moments, in VASP (54 atoms): 4,032 s on 32 vCPUs (Intel Xeon).", "r²SCAN phonons and stiffness of the unstrained crystal, in VASP (36 atoms): 6,210 s on 32 vCPUs (AMD EPYC)."]}